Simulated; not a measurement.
{"formula": "PbHg3F8", "space_group": "Pm-3m", "property": "orbital make-up of the electronic states", "method": {"name": "r²SCAN, with Löwdin's projections of the states", "program": "our DFT code", "known_error": "In our tests on 61 crystals, our DFT code and VASP agreed within 0.05 eV on a centre and 1 point on a share nine times in ten, but another choice of orbitals often changes a share by 10 to 60% of itself, and typically moves a centre by 0.1 eV, or by 0.3 for an early metal's d and 0.7 for a metal's p."}, "notes": ["Our DFT code projects the states on free atoms' orbitals, made orthogonal by Löwdin's method, and our own script averages over energy, so counts and shares are approximate.", "A shell's centre is the mean energy of the middle 80% of its filled states, over all its element's atoms, and its marks are the means around their 10% and 90% points. Its count includes its share of the bonds, so a formally empty shell has one too.", "What a shell has below the lowest energy that is counted, as in the 2s bands of N, O and F, is left out, so its count can be short.", "Energies are from the valence-band top, and states are counted down to −12 eV, or −17 for Pb 6s and Hg 5d. A shell may have gaps between its marks, so its centre is a mean and needn't be a level. Weight in a distant band can pull a mark far out, and the centre too.", "The shares of the highest filled and the lowest empty state are means over any states that are degenerate with them. Those within 0.3 eV can differ, since a flatter band nearby can outweigh that state.", "These states are calculated without spin–orbit coupling, which would split Hg 5d and Pb 6p.", "The remaining notes are on the crystal's structure and ground state.", "Without spin–orbit coupling, the gap in r²SCAN of a halide of Tl or Pb is typically about 10% too narrow."], "caution": "Some of these results are doubtful; see the notes after them.", "structure": {"cell": {"a": 5.631}, "sites": [["Pb", "1a", 0, 0, 0], ["Hg", "3c", 0, 0.5, 0.5], ["F", "8g", 0.2556, 0.2556, 0.2556]], "relaxed_in": "r²SCAN", "starting_structure": "a guess, made by putting other elements into another crystal's structure, and relaxing or resizing it with learned potentials"}, "values": {"filled_shells": {"Pb 6s": {"electrons_per_atom": 1.9, "centre_eV": -4.3, "lower_mark_eV": -6.9, "upper_mark_eV": -0.2}, "Pb 6p": {"electrons_per_atom": 0.7, "centre_eV": -3.58, "lower_mark_eV": -5.5, "upper_mark_eV": -2.4}, "Hg 5d": {"electrons_per_atom": 9.9, "centre_eV": -4.45, "lower_mark_eV": -5.7, "upper_mark_eV": -1.9}, "F 2p": {"electrons_per_atom": 5.7, "centre_eV": -3.15, "lower_mark_eV": -5.4, "upper_mark_eV": -1.4}}, "shares_within_0.3_eV_of_the_valence_band_top_percent": {"F 2p": 61, "Pb 6s": 37, "Hg 5d": 1, "the rest": 1}, "shares_within_0.3_eV_of_the_conduction_band_bottom_percent": {"F 2p": 21, "Pb 6s": 7, "Pb 6p": 4, "Hg 5d": 1, "the rest": 67}, "shares_of_the_highest_filled_state_percent": {"F 2p": 62, "Pb 6s": 37, "the rest": 1}, "shares_of_the_lowest_empty_state_percent": {"F 2p": 23, "Pb 6s": 13, "Hg 5d": 1, "the rest": 63}}, "ground_state": {"method": "r²SCAN", "program": "our DFT code", "energy_above_hull_meV_per_atom": 1, "magnetic_order": "none"}, "notes_on_the_results": {"notes": ["The rest of the states lies in shells that aren't named, such as most elements' outer s, or in no orbital, as between the atoms. At the conduction-band bottom it is so large that the named shells are a poor description. Most metals' empty p shells aren't projected on, so their neighbours' counts and shares take in part of that weight."]}, "run_times": {"this_property": ["Our DFT code, r²SCAN single point with density of states (12 atoms, 5×5×5 k-mesh, 10×10×10 k-mesh for the density of states): 12 s on 16 vCPUs (Intel Xeon)."]}}